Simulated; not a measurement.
{"formula": "RbCmS2", "space_group": "P6_3/mmc", "property": "magnetic ground state among collinear orders", "method": {"name": "r²SCAN+rVV10", "program": "dft", "known_error": "On compounds of Ce, Yb and the actinides in our tests, it told rightly whether a magnet has a net moment or is an antiferromagnet in 29 of 41, and gave moments to 30 of 43 that have no magnetic order."}, "notes": ["The moments are spins alone, and a site's is that within a sphere whose radius is about 0.4 of its atom's shortest bond.", "The values with spin–orbit coupling rest on a further run, with no atom moved and the spins started along c. All the others leave it out.", "Nearly all the compounds of Cm from which the hull is built are copies of like elements' compounds, so a missing competing phase is likelier than usual.", "The gap in r²SCAN+rVV10 is typically 20 to 30% too narrow, by our tests.", "With spin–orbit coupling a gap in r²SCAN+rVV10 is usually too narrow, so it needn't be nearer the real one than the gap without.", "The nearest spins form triangles, whose three spins can't all be opposed. So a non-collinear order, which this search leaves out, may be lower."], "caution": "Some of these results are doubtful; see the notes after them.", "values": {"magnetic_order": "antiferromagnetic", "kind_of_order_is_decided_in_this_method": true, "net_moment_μB_per_formula_unit": 0.0, "site_moments_μB": {"Cm": [6.7, -6.7]}, "with_spin_orbit": {"sizes_of_spin_moments_μB": {"Cm": 6.53}}, "without_it_on_the_same_k_points": {"sizes_of_spin_moments_μB": {"Cm": 6.7}}, "list_of_orders": [{"order": "the ground state's order (spins opposed in 2/3 of the Cm–Cm pairs at 4.13 Å, 2/3 at 7.15 Å and all at 7.63 Å)", "energy_meV_per_magnetic_atom": -10.1}, {"order": "spins opposed in 2/3 of the Cm–Cm pairs at 4.13 Å, 2/3 at 7.15 Å and half at 7.63 Å", "energy_meV_per_magnetic_atom": -10.1}, {"order": "spins opposed in 2/3 of the Cm–Cm pairs at 4.13 Å, 2/3 at 7.15 Å and none at 7.63 Å", "energy_meV_per_magnetic_atom": -10.1}, {"order": "spins opposed in 2/3 of the Cm–Cm pairs at 4.13 Å, 1/3 at 7.15 Å and all at 7.63 Å", "energy_meV_per_magnetic_atom": -9.7}, {"order": "parallel spins", "energy_meV_per_magnetic_atom": 0}]}, "structure": {"cell": {"a": 4.126, "c": 15.268}, "sites": [["Rb", "2c", "1/3", "2/3", 0.25], ["Cm", "2a", 0, 0, 0], ["S", "4f", "1/3", "2/3", 0.5986]], "relaxed_in": "r²SCAN+rVV10", "starting_structure": "a guess, made by putting other elements into another crystal's structure, with its cell estimated from like compounds, by learned potentials and a fit to DFT's volumes"}, "ground_state": {"method": "r²SCAN+rVV10", "program": "dft", "energy_above_hull_meV_per_atom": 0}, "notes_on_the_results": {"notes": ["By their coarse meshes of k-points, the list's energies can be several meV off.", "Spins are opposed in 2/3 of the Cm–Cm pairs at 4.13 Å. The spins form alternating (102) layers, 3.2 Å apart.", "This is the lowest state found from eight collinear starts. The list's distances and energies, per Cm, are from rougher runs with fewer k-points, on the structure relaxed from parallel spins. With the full k-points, and relaxed only where that promised a gain, this state lies 9.7 meV per Cm below parallel spins. Relaxing this order promised next to no gain, so its structure is the one to which the parallel start relaxed. The list leaves out further states, from −9.7 up."]}}